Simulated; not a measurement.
{"series": "Nb clusters on bare Ge(100), with buckled dimers (p(2×2))", "what_changes": "the number of atoms", "about": "These values are gathered from the members' own records, and the series may have further members that aren't given here. A pair of members is compared in the methods that have both. The methods disagree on it if two put it in opposite orders, each by more than any stated margin, and it's otherwise too close to tell if one is within that margin. Signs are counted likewise. A percentage is null where the mean size is within the margin. Agreement between methods doesn't show that they're right.", "quantities": [{"quantity": "binding of the last atom, against a lone adatom, in eV", "methods_and_checks": ["Slab DFT in our DFT code, on the lowest flat and heaped clusters that a search with learned potentials and DFT found. Each semilocal method relaxed those, and any hybrid's or VASP's values are single points. A positive binding is a gain. One that breaks or much stretches a bond of the slab counts as reacted, and is used only where no other was found, or where most clusters react. A cluster is heaped if an atom sits on top of others, or stands over 1.2 Å above one and clearly further from the slab, so an upright one counts. Any other is called flat, and can be tilted, puckered or even three-dimensional. Either may be a saddle. This method missed our own marks against measurements. In r²SCAN+rVV10, dimers' binding on metals had a median error of 47% (0.09 eV; always guessing the measured median gives 34%), too strong in 6 of 14, with the right sign in 10 of 11 changes over 0.1 eV. Lone atoms' binding, nearly all on metals, had a median error of 26% (0.53 eV; always guessing the measured median gives 15%), too strong in 21 of 26, with the right sign in 48 of 62 changes over 0.1 eV. Whether the flat cluster of six is the lower gave the observed wetting in 50 of 59 pairs, and wrongly said 'wets' in 9 and 'does not wet' in 0, while guessing that metals alone are wetted gets 50. No nitride, silica or passivated face was among these. The search can miss a form's lowest cluster, and the slab, its mesh or a sheet's cell can be too small. A search of twice the effort from another seed, on 25 random pairs whose surface mostly stays intact, ended over 0.1 eV lower for 8 of 129 structures and as much higher for 1 (by at most 1.2 eV, or 11% of that one's binding against free atoms). It found 6 forms that the first hadn't, and missed 3. With a denser mesh (and a metal one layer thicker) or a wider sheet, the binding per atom of 12 clusters of four against free atoms moved by at most 0.09 eV (2%). Heaped less flat moved by at most 0.11 eV (10% of its mean size), but for one case whose new search missed the lowest heap, by 2.0 eV."], "members": [{"member": "2 atoms", "note": "A reacted structure lies 0.8 eV lower in r²SCAN+rVV10. Its own record lists doubts.", "r²SCAN+rVV10": -0.54, "PBEsol": -0.32, "rev-vdW-DF2": -0.28, "HSE06+D3(BJ)": -0.21}, {"member": "3 atoms", "note": "Its flat form's atoms differ in height by 1.8 Å, so that form isn't a level layer. Its own record lists doubts.", "r²SCAN+rVV10": 0.57, "PBEsol": 0.85, "rev-vdW-DF2": 1.09}, {"member": "4 atoms", "note": "Its flat form's atoms differ in height by 1.6 Å, so that form isn't a level layer. Its heaped form reaches 1.1 Å deeper than the flat one, into the surface or a hollow of it, and so isn't a mound on top. Its own record lists doubts.", "r²SCAN+rVV10": 1.21, "PBEsol": 1.01, "rev-vdW-DF2": 0.91}, {"member": "5 atoms", "note": "Its flat form's atoms differ in height by 1.5 Å, so that form isn't a level layer. A reacted structure lies 0.5 eV lower in r²SCAN+rVV10. Its own record lists doubts.", "r²SCAN+rVV10": -0.53, "PBEsol": -0.38, "rev-vdW-DF2": -0.34}, {"member": "6 atoms", "note": "Its flat form's atoms differ in height by 2.8 Å, so that form isn't a level layer. A reacted structure lies 1.6 eV lower in r²SCAN+rVV10. Its own record lists doubts.", "r²SCAN+rVV10": -0.04, "rev-vdW-DF2": 0.4}], "agreement": {"margin": 0.05, "all methods": {"on_each_member's_sign": {"agree": 4, "disagree": 0, "too_close_to_tell": 1}, "on_each_pair's_order": {"agree": 8, "disagree": 1, "too_close_to_tell": 1}}, "rev-vdW-DF2 against r²SCAN+rVV10": {"on_each_member's_sign": {"agree": 4, "disagree": 0, "too_close_to_tell": 1}, "on_each_pair's_order": {"agree": 8, "disagree": 1, "too_close_to_tell": 1}, "mean_difference": 0.222, "mean_absolute_difference_as_percent_of_the_mean_size": 59.2, "mean_absolute_difference_in_changes_between_members_as_percent_of_their_mean_size": 41.1}, "PBEsol against r²SCAN+rVV10": {"on_each_member's_sign": {"agree": 4, "disagree": 0}, "on_each_pair's_order": {"agree": 5, "disagree": 0, "too_close_to_tell": 1}, "mean_difference": 0.113, "mean_absolute_difference_as_percent_of_the_mean_size": 29.8, "mean_absolute_difference_in_changes_between_members_as_percent_of_their_mean_size": 23.8}}}, {"quantity": "energy per atom over the bulk metal, in eV", "methods_and_checks": ["Slab DFT in our DFT code, on the lowest flat and heaped clusters that a search with learned potentials and DFT found. Each semilocal method relaxed those, and any hybrid's or VASP's values are single points. A positive binding is a gain. One that breaks or much stretches a bond of the slab counts as reacted, and is used only where no other was found, or where most clusters react. A cluster is heaped if an atom sits on top of others, or stands over 1.2 Å above one and clearly further from the slab, so an upright one counts. Any other is called flat, and can be tilted, puckered or even three-dimensional. Either may be a saddle. This method missed our own marks against measurements. In r²SCAN+rVV10, dimers' binding on metals had a median error of 47% (0.09 eV; always guessing the measured median gives 34%), too strong in 6 of 14, with the right sign in 10 of 11 changes over 0.1 eV. Lone atoms' binding, nearly all on metals, had a median error of 26% (0.53 eV; always guessing the measured median gives 15%), too strong in 21 of 26, with the right sign in 48 of 62 changes over 0.1 eV. Whether the flat cluster of six is the lower gave the observed wetting in 50 of 59 pairs, and wrongly said 'wets' in 9 and 'does not wet' in 0, while guessing that metals alone are wetted gets 50. No nitride, silica or passivated face was among these. The search can miss a form's lowest cluster, and the slab, its mesh or a sheet's cell can be too small. A search of twice the effort from another seed, on 25 random pairs whose surface mostly stays intact, ended over 0.1 eV lower for 8 of 129 structures and as much higher for 1 (by at most 1.2 eV, or 11% of that one's binding against free atoms). It found 6 forms that the first hadn't, and missed 3. With a denser mesh (and a metal one layer thicker) or a wider sheet, the binding per atom of 12 clusters of four against free atoms moved by at most 0.09 eV (2%). Heaped less flat moved by at most 0.11 eV (10% of its mean size), but for one case whose new search missed the lowest heap, by 2.0 eV."], "members": [{"member": "2 atoms", "note": "A reacted structure lies 0.8 eV lower in r²SCAN+rVV10. Its own record lists doubts.", "r²SCAN+rVV10": 1.32, "PBEsol": 1.35, "rev-vdW-DF2": 1.36}, {"member": "3 atoms", "note": "Its flat form's atoms differ in height by 1.8 Å, so that form isn't a level layer. Its own record lists doubts.", "r²SCAN+rVV10": 1.04, "PBEsol": 1.01, "rev-vdW-DF2": 0.95}, {"member": "4 atoms", "note": "Its flat form's atoms differ in height by 1.6 Å, so that form isn't a level layer. Its heaped form reaches 1.1 Å deeper than the flat one, into the surface or a hollow of it, and so isn't a mound on top. Its own record lists doubts.", "r²SCAN+rVV10": 0.74, "PBEsol": 0.8, "rev-vdW-DF2": 0.79}, {"member": "5 atoms", "note": "Its flat form's atoms differ in height by 1.5 Å, so that form isn't a level layer. A reacted structure lies 0.5 eV lower in r²SCAN+rVV10. Its own record lists doubts.", "r²SCAN+rVV10": 0.91, "PBEsol": 0.96, "rev-vdW-DF2": 0.95}, {"member": "6 atoms", "note": "Its flat form's atoms differ in height by 2.8 Å, so that form isn't a level layer. A reacted structure lies 1.6 eV lower in r²SCAN+rVV10. Its own record lists doubts.", "r²SCAN+rVV10": 0.94, "rev-vdW-DF2": 0.93}], "agreement": {"margin": 0.04, "all methods": {"on_each_member's_sign": {"agree": 5, "disagree": 0}, "on_each_pair's_order": {"agree": 7, "disagree": 0, "too_close_to_tell": 3}}, "rev-vdW-DF2 against r²SCAN+rVV10": {"on_each_member's_sign": {"agree": 5, "disagree": 0}, "on_each_pair's_order": {"agree": 7, "disagree": 0, "too_close_to_tell": 3}, "mean_difference": 0.006, "mean_absolute_difference_as_percent_of_the_mean_size": 4.6, "mean_absolute_difference_in_changes_between_members_as_percent_of_their_mean_size": 25.6}, "PBEsol against r²SCAN+rVV10": {"on_each_member's_sign": {"agree": 4, "disagree": 0}, "on_each_pair's_order": {"agree": 6, "disagree": 0}, "mean_difference": 0.0275, "mean_absolute_difference_as_percent_of_the_mean_size": 4.2, "mean_absolute_difference_in_changes_between_members_as_percent_of_their_mean_size": 15.5}}}, {"quantity": "heaped less flat, for the whole cluster (positive if flat is lower), in eV", "methods_and_checks": ["Slab DFT in our DFT code, on the lowest flat and heaped clusters that a search with learned potentials and DFT found. Each semilocal method relaxed those, and any hybrid's or VASP's values are single points. A positive binding is a gain. One that breaks or much stretches a bond of the slab counts as reacted, and is used only where no other was found, or where most clusters react. A cluster is heaped if an atom sits on top of others, or stands over 1.2 Å above one and clearly further from the slab, so an upright one counts. Any other is called flat, and can be tilted, puckered or even three-dimensional. Either may be a saddle. This method missed our own marks against measurements. In r²SCAN+rVV10, dimers' binding on metals had a median error of 47% (0.09 eV; always guessing the measured median gives 34%), too strong in 6 of 14, with the right sign in 10 of 11 changes over 0.1 eV. Lone atoms' binding, nearly all on metals, had a median error of 26% (0.53 eV; always guessing the measured median gives 15%), too strong in 21 of 26, with the right sign in 48 of 62 changes over 0.1 eV. Whether the flat cluster of six is the lower gave the observed wetting in 50 of 59 pairs, and wrongly said 'wets' in 9 and 'does not wet' in 0, while guessing that metals alone are wetted gets 50. No nitride, silica or passivated face was among these. The search can miss a form's lowest cluster, and the slab, its mesh or a sheet's cell can be too small. A search of twice the effort from another seed, on 25 random pairs whose surface mostly stays intact, ended over 0.1 eV lower for 8 of 129 structures and as much higher for 1 (by at most 1.2 eV, or 11% of that one's binding against free atoms). It found 6 forms that the first hadn't, and missed 3. With a denser mesh (and a metal one layer thicker) or a wider sheet, the binding per atom of 12 clusters of four against free atoms moved by at most 0.09 eV (2%). Heaped less flat moved by at most 0.11 eV (10% of its mean size), but for one case whose new search missed the lowest heap, by 2.0 eV."], "members": [{"member": "3 atoms", "note": "Its flat form's atoms differ in height by 1.8 Å, so that form isn't a level layer. Its own record lists doubts.", "r²SCAN+rVV10": 0.15, "PBEsol": 0.06, "rev-vdW-DF2": 0.0}, {"member": "4 atoms", "note": "Its flat form's atoms differ in height by 1.6 Å, so that form isn't a level layer. Its heaped form reaches 1.1 Å deeper than the flat one, into the surface or a hollow of it, and so isn't a mound on top. Its own record lists doubts.", "r²SCAN+rVV10": 1.47, "PBEsol": 0.84, "rev-vdW-DF2": 0.92, "HSE06+D3(BJ)": 1.38}, {"member": "5 atoms", "note": "Its flat form's atoms differ in height by 1.5 Å, so that form isn't a level layer. A reacted structure lies 0.5 eV lower in r²SCAN+rVV10. Its own record lists doubts.", "r²SCAN+rVV10": -1.63, "PBEsol": -1.72, "rev-vdW-DF2": -1.6}, {"member": "6 atoms", "note": "Its flat form's atoms differ in height by 2.8 Å, so that form isn't a level layer. A reacted structure lies 1.6 eV lower in r²SCAN+rVV10. Its own record lists doubts.", "r²SCAN+rVV10": -0.91, "rev-vdW-DF2": -1.08, "HSE06+D3(BJ)": -0.87}], "agreement": {"margin": 0.05, "all methods": {"on_each_member's_sign": {"agree": 3, "disagree": 0, "too_close_to_tell": 1}, "on_each_pair's_order": {"agree": 6, "disagree": 0}}, "rev-vdW-DF2 against r²SCAN+rVV10": {"on_each_member's_sign": {"agree": 3, "disagree": 0, "too_close_to_tell": 1}, "on_each_pair's_order": {"agree": 6, "disagree": 0}, "mean_difference": -0.21, "mean_absolute_difference_as_percent_of_the_mean_size": 21.6, "mean_absolute_difference_in_changes_between_members_as_percent_of_their_mean_size": 17.0}, "PBEsol against r²SCAN+rVV10": {"on_each_member's_sign": {"agree": 3, "disagree": 0}, "on_each_pair's_order": {"agree": 3, "disagree": 0}, "mean_difference": -0.27, "mean_absolute_difference_as_percent_of_the_mean_size": 24.9, "mean_absolute_difference_in_changes_between_members_as_percent_of_their_mean_size": 17.4}, "HSE06+D3(BJ) against r²SCAN+rVV10": {"on_each_member's_sign": {"agree": 2, "disagree": 0}, "on_each_pair's_order": {"agree": 1, "disagree": 0}, "mean_difference": -0.025, "mean_absolute_difference_as_percent_of_the_mean_size": 5.5, "mean_absolute_difference_in_changes_between_members_as_percent_of_their_mean_size": 5.5}}}]}